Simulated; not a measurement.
{"series": "Slip in MnP-type PdGe", "what_changes": "the fault or slip", "about": "These values are gathered from the members' own records, and the series may have further members that aren't given here. A pair of members is compared in the methods that have both. The methods disagree on it if two put it in opposite orders, each by more than any stated margin, and it's otherwise too close to tell if one is within that margin. Signs are counted likewise. A percentage is null where the mean size is within the margin. Agreement between methods doesn't show that they're right.", "quantities": [{"quantity": "the highest energy on the straight path, in mJ/m²", "methods_and_checks": ["r²SCAN relaxed a member in the DFT code, with plane waves and PAW, and any other functional is a single point on that structure, scaled to its own volume but for HSE06 and TASK. The energy of slip hasn't been checked against measurements."], "members": [{"member": "slip by [0 0 1] on (0 1 0)", "r2SCAN": 1190.0, "PBEsol": 1284.0, "RPBE": 998.0, "LDA": 1353.0}, {"member": "slip by [0 1 0] on (0 0 1)", "r2SCAN": 1170.0, "PBEsol": 1220.0, "RPBE": 975.0, "LDA": 1290.0}, {"member": "slip by [0 1 0] on (1 0 1)", "r2SCAN": 906.0, "PBEsol": 992.0, "RPBE": 745.0, "LDA": 1038.0}, {"member": "slip by [1 0 0] on (0 1 0)", "r2SCAN": 1227.0, "PBEsol": 1317.0, "RPBE": 1008.0, "LDA": 1416.0}], "agreement": {"margin": 5.0, "all methods": {"on_each_member's_sign": {"agree": 4, "disagree": 0}, "on_each_pair's_order": {"agree": 6, "disagree": 0}}, "PBEsol against r2SCAN": {"on_each_member's_sign": {"agree": 4, "disagree": 0}, "on_each_pair's_order": {"agree": 6, "disagree": 0}, "mean_difference": 80.0, "mean_absolute_difference_as_percent_of_the_mean_size": 7.1, "mean_absolute_difference_in_changes_between_members_as_percent_of_their_mean_size": 13.8}, "RPBE against r2SCAN": {"on_each_member's_sign": {"agree": 4, "disagree": 0}, "on_each_pair's_order": {"agree": 6, "disagree": 0}, "mean_difference": -192.0, "mean_absolute_difference_as_percent_of_the_mean_size": 17.1, "mean_absolute_difference_in_changes_between_members_as_percent_of_their_mean_size": 18.0}, "LDA against r2SCAN": {"on_each_member's_sign": {"agree": 4, "disagree": 0}, "on_each_pair's_order": {"agree": 6, "disagree": 0}, "mean_difference": 151.0, "mean_absolute_difference_as_percent_of_the_mean_size": 13.4, "mean_absolute_difference_in_changes_between_members_as_percent_of_their_mean_size": 24.2}}}]}